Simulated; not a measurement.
{"formula": "SrHf4S8", "space_group": "R-3m", "property": "orbital make-up of the electronic states", "method": {"name": "r²SCAN, with Löwdin's projections of the states", "program": "our DFT code", "known_error": "In our tests on 61 crystals, our DFT code and VASP agreed within 0.05 eV on a centre and 1 point on a share nine times in ten, but another choice of orbitals often changes a share by 10 to 60% of itself, and typically moves a centre by 0.1 eV, or by 0.3 for an early metal's d and 0.7 for a metal's p."}, "notes": ["Our DFT code projects the states on free atoms' orbitals, made orthogonal by Löwdin's method, and our own script averages over energy, so counts and shares are approximate.", "A shell's centre is the mean energy of the middle 80% of its filled states, over all its element's atoms, and its marks are the means around their 10% and 90% points. Its count includes its share of the bonds, so a formally empty shell has one too.", "Energies are from the Fermi level, and states are counted down to −17 eV. A shell may have gaps between its marks, so its centre is a mean and needn't be a level. Weight in a distant band can pull a mark far out, and the centre too.", "Densities of states are of both spins, and are converged to about 5%, except beside narrow peaks and in dips. Those at the Fermi level are averaged over about 0.1 eV, so beside a steep edge they take in its tail.", "The rest of the states lies in shells that aren't named, such as most elements' outer s, or in no orbital, as between the atoms. Most metals' empty p shells aren't projected on, so their neighbours' counts and shares take in part of that weight.", "The empty d shell of Sr is projected on for the shares, and not for the counts.", "The d shell of Sr is wide enough to take in part of the neighbours' states, so its weight at the Fermi level can be too high.", "These states are calculated without spin–orbit coupling, which would split Hf 5d."], "values": {"filled_shells": {"Hf 5d": {"electrons_per_atom": 2.8, "centre_eV": null, "lower_mark_eV": null, "upper_mark_eV": -1.0}, "S 3p": {"electrons_per_atom": 4.7, "centre_eV": -4.34, "lower_mark_eV": -5.9, "upper_mark_eV": -2.8}}, "states_at_the_fermi_level_per_eV_per_atom": 0.32, "mean_states_per_eV_per_atom_in_ranges_from_the_fermi_level": {"−1.5 to 0 eV": 0.1, "−0.3 to 0 eV": 0.33, "0 to 0.3 eV": 0.32, "0 to 1.5 eV": 0.46}, "shares_at_the_fermi_level_percent": {"Hf 5d": 72, "S 3p": 17, "Sr 4d": 4, "the rest": 7}, "states_at_the_fermi_level_per_eV_per_atom_of_its_element": {"Sr 4d": 0.15, "Hf 5d": 0.75, "S 3p": 0.089}}, "structure": {"cell": {"a": 7.23, "c": 21.398}, "sites": [["Sr", "3a", 0, 0, 0], ["Hf", "3b", 0, 0, 0.5], ["Hf", "9d", 0.5, 0, 0.5], ["S", "6c", 0, 0, 0.2347], ["S", "18h", 0.1652, 0.8348, 0.5697]], "relaxed_in": "r²SCAN", "starting_structure": "a guess, made by putting other elements into another crystal's structure, and relaxing or resizing it with learned potentials"}, "ground_state": {"method": "r²SCAN", "program": "our DFT code", "energy_above_hull_meV_per_atom": 0, "magnetic_order": "none"}, "notes_on_the_results": {"notes": ["Part of Hf 5d lies far down, among the s bands, which pull its lower mark down to −12.5 eV, and can pull its centre too, which comes out at −5.09 eV, so neither is given as a value.", "Within 1.5 eV of the Fermi level the density of states, per eV and atom and averaged over about 0.1 eV, is highest (0.68) at +0.70 eV. Unaveraged, it is under 0.002, as in a gap or a very light band, from about −1.98 to −0.68 eV."]}, "run_times": {"this_property": ["Our DFT code, r²SCAN single point with density of states, 2 runs (13 atoms, 6×6×6 k-mesh, 11×11×11 k-mesh for the density of states): 36 to 42 s each on 16 vCPUs (AMD EPYC).", "Of these, the runs added for the analysis of the shells (methods run: r²SCAN) used 9.6 vCPU-minutes.", "Of these, the runs added for the analysis of the Fermi level (methods run: r²SCAN) used 11 vCPU-minutes.", "A calculation may also rest on runs that weren't added for it."]}}